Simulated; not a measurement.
{"formula": "Hf2Ni3Sn2", "space_group": "R3m", "property": "plasma frequency and Fermi velocity", "method": {"name": "r²SCAN", "program": "The DFT code and BoltzTraP2 26.3.1", "known_error": "In our tests on 28 metals, its plasma frequencies missed the measured ones by 13% in the median and were mostly too high, most of all in the magnets Fe and FeSn, at 1.7 and 2.6 times the measured."}, "notes": ["BoltzTraP2 interpolated the bands from 208 irreducible k-points. The sums over the Fermi surface are at 300 K, without spin–orbit coupling. The plasma frequency is Drude's, unscreened. All electrons are taken to have one mean free path λ, which isn't calculated. Correlations that make electrons heavier are left out."], "structure": {"cell": {"a": 4.349, "c": 21.405}, "sites": [["Hf", "3a", 0, 0, 0], ["Hf", "3a", 0, 0, 0.4946], ["Ni", "3a", 0, 0, 0.1217], ["Ni", "3a", 0, 0, 0.6227], ["Ni", "3a", 0, 0, 0.8763], ["Sn", "3a", 0, 0, 0.2491], ["Sn", "3a", 0, 0, 0.7461]], "relaxed_in": "r²SCAN", "starting_structure": "a guess, made by putting other elements into a known structure and scaling its cell"}, "values": {"plasma_frequency_eV": 2.46, "rms_fermi_velocity_1e5_m_per_s": 3.13, "resistivity_times_mean_free_path_1e-16_ohm_m2": 26.0, "lowest_plasma_frequency_eV": 2.45, "highest_plasma_frequency_eV": 2.49, "resistivity_times_mean_free_path_along_best_axis_1e-16_ohm_m2": 25.0, "resistivity_times_mean_free_path_along_worst_axis_1e-16_ohm_m2": 26.5}, "ground_state": {"method": "r²SCAN", "program": "dft", "energy_above_hull_meV_per_atom": 83, "magnetic_order": "none"}, "notes_on_the_results": {"notes": ["The plasma frequency is 2.45 eV in the ab plane and 2.49 along c, with a root mean square of 2.46. On their own k-mesh, these sums have 0.40 states per eV and atom at the Fermi level.", "The resistivity times λ is 26.5 × 10⁻¹⁶ Ω m² in the ab plane and 25.0 along c, with a harmonic mean of 26.0."]}, "run_times": {"this_property": ["r²SCAN single point with band energies, 2 runs (7 atoms, 400 k-points): 24 s (bands at 88 k-points) and 36 s (bands at 208 k-points) on 4 vCPUs (AMD EPYC).", "r²SCAN single point with band energies (7 atoms, 400 k-points, bands at 320 k-points): 31 s on 16 vCPUs (AMD EPYC).", "BoltzTraP2, band interpolation and Boltzmann transport, 2 runs (7 atoms, 3 bands): 4 s (88 irreducible k-points) and 5 s (208 irreducible k-points) on 4 vCPUs (AMD EPYC).", "Together these used 13 vCPU-minutes."]}}